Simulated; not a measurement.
{"formula": "Ni2Al5", "space_group": "P6_3/mmc", "property": "Bader charges", "method": {"name": "r²SCAN, with Bader's analysis of the density", "program": "our DFT code", "known_error": "In our tests on over 100 crystals, our DFT code's and VASP's mean charges of an element differed by 0.01 e in the median, and by about 0.3 e at most, in perchlorates, where our DFT code's match a calculation with all the electrons."}, "notes": ["Sites are numbered by element in the order of the structure's list, and are given only where an element's atoms differ by 0.05 e or more.", "A Bader charge is not an oxidation state: in a salt it's usually smaller, and in an alloy it also counts how the atoms share the space.", "Our own script averages the atoms' charges, and gives any maximum of the density on a bond between two like atoms of a non-metal or metalloid to those atoms.", "Electrons between the atoms, as in an electride, count as an atom's unless the density has a maximum there."], "values": {"mean_charges_e": {"Ni": -3.69, "Al": 1.48}, "charges_of_unlike_sites_e": {"Ni1": -4.66, "Ni2": -3.37, "Al1": 1.44, "Al2": 1.4, "Al3": 1.53}, "mean_basin_volumes_Å3": {"Ni": 26.9, "Al": 8.7}}, "structure": {"cell": {"a": 7.781, "c": 7.409}, "sites": [["Ni", "2c", "1/3", "2/3", 0.25], ["Ni", "6h", 0.8707, 0.7414, 0.25], ["Al", "2a", 0, 0, 0], ["Al", "6h", 0.5274, 0.0548, 0.25], ["Al", "12k", 0.194, 0.388, 0.0587]], "relaxed_in": "r²SCAN", "starting_structure": "a guess, made by putting other elements into another crystal's structure, and relaxing or resizing it with learned potentials"}, "ground_state": {"method": "r²SCAN", "program": "our DFT code", "energy_above_hull_meV_per_atom": 32, "magnetic_order": "none"}, "run_times": {"this_property": ["Our DFT code, r²SCAN single point with Bader charges (28 atoms, 7×7×7 k-mesh): 33 s on 16 vCPUs (Intel Xeon)."]}}